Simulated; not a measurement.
{"formula": "Sr2NiH6", "space_group": "Cmce", "property": "Bader charges", "method": {"name": "r²SCAN, with Bader's analysis of the density", "program": "our DFT code", "known_error": "In our tests on over 100 crystals, our DFT code's and VASP's mean charges of an element differed by 0.01 e in the median, and by about 0.3 e at most, in perchlorates, where our DFT code's match a calculation with all the electrons."}, "notes": ["Sites are numbered by element in the order of the structure's list, and are given only where an element's atoms differ by 0.05 e or more.", "A Bader charge is not an oxidation state: in a salt it's usually smaller, and in an alloy it also counts how the atoms share the space.", "Our own script averages the atoms' charges, and gives any maximum of the density on a bond between two like atoms of a non-metal or metalloid to those atoms."], "values": {"mean_charges_e": {"Sr": 1.5, "Ni": 0.19, "H": -0.53}, "charges_of_unlike_sites_e": {"H1": -0.45, "H2": -0.72, "H3": -0.43}, "mean_basin_volumes_Å3": {"Sr": 17.8, "Ni": 13.6, "H": 8.6}}, "structure": {"cell": {"a": 13.841, "b": 5.401, "c": 5.401}, "sites": [["Sr", "8d", 0.3568, 0, 0], ["Ni", "4a", 0, 0, 0], ["H", "8d", 0.1102, 0, 0], ["H", "8e", 0.25, 0.2507, 0.25], ["H", "8f", 0, 0.2065, 0.2068]], "relaxed_in": "r²SCAN", "starting_structure": "a guess, made by putting other elements into another crystal's structure, and relaxing or resizing it with learned potentials"}, "ground_state": {"method": "r²SCAN", "program": "our DFT code", "energy_above_hull_meV_per_atom": 0, "magnetic_order": "none"}, "notes_on_the_results": {"notes": ["The remaining notes are on the crystal's structure and ground state.", "At its size, the gap in r²SCAN is typically 20 to 40% too narrow, by our tests, and can be under half the real one."]}, "run_times": {"this_property": ["Our DFT code, r²SCAN single point with Bader charges (18 atoms, 200 k-points): 25 s on 4 vCPUs (Intel Xeon)."]}}